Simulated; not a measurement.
{"formula": "FePa2S6", "space_group": "P2_1/c", "property": "magnetic ground state among collinear orders", "method": {"name": "r²SCAN", "program": "dft", "known_error": "On insulators without a U in our tests, it told rightly whether a magnet has a net moment or is an antiferromagnet in 124 of 135, missed measured ordered moments by 0.4 μB on average, and gave an order to 9 of 22 that really have none. Its competing phases and elements may have used any of our builds. Put on one zero, their energies agreed within 0.13 meV per atom in nine of ten, but about one magnetic run in fifty ended in another state."}, "notes": ["The moments are spins alone, and a site's is that within a sphere whose radius is about 0.4 of its atom's shortest bond.", "A label such as S1 counts that element's sites, in the structure's order.", "The values with spin–orbit coupling rest on a further run, with no atom moved and the spins started along c. All the others leave it out.", "Few compounds of Pa have been made, so a missing competing phase is likelier than usual."], "caution": "Some of these results are doubtful; see the notes after them.", "values": {"magnetic_order": "antiferromagnetic", "kind_of_order_is_decided_in_this_method": true, "net_moment_μB_per_formula_unit": 0.0, "site_moments_μB": {"Fe": [3.32, -3.32], "S1": [0.04, -0.04], "S2": [0.05, -0.05], "S3": [0.04, -0.04]}, "with_spin_orbit": {"sizes_of_spin_moments_μB": {"Fe": 3.32}}, "without_it_on_the_same_k_points": {"sizes_of_spin_moments_μB": {"Fe": 3.32}}, "list_of_orders": [{"order": "the ground state's order (spins opposed in none of the Fe–Fe pairs at 6.15 Å, all at 6.32 Å and none at 6.93 Å)", "energy_meV_per_magnetic_atom": -13.9}, {"order": "spins opposed in all of the Fe–Fe pairs at 6.15 Å, half at 6.32 Å and all at 6.93 Å", "energy_meV_per_magnetic_atom": -12.0}, {"order": "spins opposed in all of the Fe–Fe pairs at 6.15 Å, half at 6.32 Å and none at 6.93 Å", "energy_meV_per_magnetic_atom": -11.8}, {"order": "spins opposed in none of the Fe–Fe pairs at 6.15 Å, half at 6.32 Å and all at 6.93 Å", "energy_meV_per_magnetic_atom": -9.8}, {"order": "parallel spins", "energy_meV_per_magnetic_atom": 0}]}, "structure": {"cell": {"a": 6.149, "b": 6.929, "c": 10.55, "beta": 125.49}, "sites": [["Fe", "2a", 0, 0, 0], ["Pa", "4e", 0.1964, 0.1318, 0.7425], ["S", "4e", 0.0976, 0.1801, 0.4391], ["S", "4e", 0.273, 0.6672, 0.4361], ["S", "4e", 0.4023, 0.0359, 0.2559]], "relaxed_in": "r²SCAN", "starting_structure": "a guess, made by putting other elements into another crystal's structure, and relaxing or resizing it with learned potentials"}, "ground_state": {"method": "r²SCAN", "program": "dft", "energy_above_hull_meV_per_atom": 0}, "notes_on_the_results": {"notes": ["By their coarse meshes of k-points, the list's energies can be several meV off.", "Spins are parallel out to 6.15 Å, and opposed in all of the Fe–Fe pairs at 6.32 Å and in none at 6.93 Å. The spins form alternating (001) layers, 4.3 Å apart. With its spins parallel, the net moment is 4.00 μB per formula unit, which counts the spin outside the spheres too.", "This is the lowest state found from nine collinear starts. The list's distances and energies, per Fe, are from rougher runs with fewer k-points, on the structure relaxed from parallel spins. With the full k-points, and relaxed only where that promised a gain, this state lies 13.9 meV per Fe below parallel spins. Relaxing this order promised next to no gain, so its structure is the one to which the parallel start relaxed. The list leaves out further states, from −7.6 up.", "Without a U, the gap in r²SCAN of a compound with moments on an open d shell can be several times too narrow."]}}